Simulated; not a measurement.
{"material": "amorphous Al₅₈Si₄₂ oxynitride with 24% N", "family": "silicate, aluminate and oxynitride glasses", "design": {"Al": 58, "Mg": 0, "Sr": 0, "La": 0, "Y": 0, "Sc": 0, "Ta": 0, "Ti": 0, "nitrogen": 24}, "nominal_atomic_percent": {"Al": 22.95, "Si": 16.62, "O": 45.92, "N": 14.5}, "method": "One small cell of this glass, which a learned potential quenched from the melt. r²SCAN in the DFT code relaxed the atoms without spin, in a cell whose volume the potential had set, and HSE06 was run on the result. A gap lies between a cell's highest filled and lowest empty levels at Γ, so tail and defect states count. The formation energy is from the elements' crystals and O₂ and N₂ molecules, with no correction. The quench is many orders of magnitude faster than any real melt's, and the glass has no hydrogen or pores, so a deposited film may be denser or lighter. This composition may crystallise, unmix or lose nitrogen when it is really melted.", "check_against_measurements": "None of these values has been checked against measurements.", "atoms_in_the_cell": {"Al": 18, "N": 12, "O": 37, "Si": 14}, "shows_crystalline_order": false, "formation_energy_ev_per_atom": -2.5, "r2scan_gap_ev": 3.742, "hse06_gap_ev": 4.696, "relaxation": {"converged": true, "steps": 5, "energy_change_ev": -0.073, "largest_force_left_ev_per_angstrom": 0.025}, "structure_from_the_learned_potential": {"cubic_cell_side_angstrom": 9.946, "positions_angstrom": {"Al": [[3.489, 4.502, 8.393], [2.684, 6.596, 6.211], [5.165, 1.72, 7.553], [2.089, 4.404, 0.829], [0.416, 4.326, 7.767], [2.438, 7.793, 1.6], [2.928, 5.663, 3.19], [0.574, 8.454, 3.933], [0.167, 1.9, 9.871], [7.689, 0.113, 1.054], [4.479, 7.483, 4.411], [5.212, 7.093, 7.286], [8.048, 8.667, 8.086], [9.202, 7.963, 1.203], [0.17, 6.168, 5.322], [8.715, 0.527, 5.242], [5.036, 8.79, 9.619], [5.568, 3.779, 3.085]], "N": [[1.968, 0.465, 6.55], [4.104, 0.139, 8.408], [8.833, 4.9, 5.872], [4.746, 0.876, 5.961], [8.994, 0.181, 7.224], [9.794, 2.461, 8.024], [8.8, 1.493, 1.16], [0.289, 0.241, 4.33], [1.334, 0.671, 9.236], [8.203, 2.229, 5.675], [4.024, 8.135, 6.174], [9.473, 3.38, 3.447]], "O": [[1.348, 7.556, 5.254], [7.007, 4.104, 3.943], [8.633, 7.238, 7.253], [3.59, 1.431, 0.835], [8.497, 8.954, 9.804], [5.757, 2.722, 1.671], [3.101, 8.918, 0.454], [5.156, 0.6, 3.064], [4.809, 7.253, 0.533], [2.926, 0.705, 4.043], [2.149, 6.063, 1.475], [0.572, 3.308, 0.956], [3.669, 5.902, 4.836], [1.774, 4.321, 8.947], [6.154, 7.385, 3.937], [3.764, 6.085, 7.668], [1.19, 5.322, 4.079], [4.51, 2.914, 4.143], [6.221, 8.276, 8.3], [7.897, 8.674, 2.262], [6.421, 5.447, 0.011], [3.891, 4.673, 0.174], [1.536, 2.7, 4.99], [8.06, 4.04, 1.16], [4.817, 5.283, 2.398], [1.233, 5.571, 6.751], [2.387, 3.863, 2.63], [0.76, 8.284, 2.104], [6.398, 5.882, 6.927], [8.999, 7.367, 4.151], [4.267, 3.131, 7.815], [8.575, 4.937, 8.488], [7.461, 9.419, 4.788], [3.307, 7.601, 3.093], [6.862, 1.805, 8.079], [8.947, 6.388, 0.657], [5.917, 0.144, 0.686]], "Si": [[8.281, 1.861, 7.318], [2.927, 0.419, 9.661], [5.014, 5.692, 0.804], [9.069, 3.006, 1.853], [0.696, 0.793, 7.654], [3.647, 9.754, 6.71], [4.426, 1.337, 4.372], [7.974, 5.761, 7.063], [1.176, 3.711, 3.761], [8.297, 3.658, 4.76], [7.54, 8.157, 3.831], [1.627, 1.037, 4.937], [8.003, 5.235, 0.121], [5.046, 1.304, 1.587]]}}, "structure_relaxed_by_dft": {"cubic_cell_side_angstrom": 9.946, "positions_angstrom": {"Al": [[3.493, 4.507, 8.39], [2.695, 6.608, 6.21], [5.17, 1.75, 7.539], [2.084, 4.408, 0.823], [0.418, 4.329, 7.75], [2.445, 7.792, 1.611], [2.932, 5.66, 3.199], [0.567, 8.458, 3.936], [0.139, 1.906, 9.856], [7.685, 0.116, 1.044], [4.487, 7.475, 4.407], [5.215, 7.087, 7.277], [8.046, 8.666, 8.078], [9.193, 7.958, 1.217], [0.193, 6.161, 5.325], [8.703, 0.509, 5.245], [5.028, 8.792, 9.618], [5.573, 3.786, 3.095]], "N": [[1.975, 0.471, 6.547], [4.103, 0.146, 8.406], [8.851, 4.89, 5.88], [4.768, 0.883, 5.957], [8.995, 0.19, 7.232], [9.801, 2.47, 7.99], [8.796, 1.495, 1.165], [0.276, 0.25, 4.325], [1.321, 0.683, 9.235], [8.167, 2.212, 5.661], [4.019, 8.134, 6.165], [9.482, 3.367, 3.445]], "O": [[1.346, 7.557, 5.25], [7.016, 4.123, 3.948], [8.63, 7.233, 7.253], [3.592, 1.431, 0.823], [8.485, 8.948, 9.809], [5.747, 2.723, 1.681], [3.082, 8.918, 0.444], [5.152, 0.603, 3.064], [4.799, 7.256, 0.538], [2.923, 0.708, 4.047], [2.153, 6.06, 1.492], [0.578, 3.3, 0.939], [3.683, 5.897, 4.841], [1.773, 4.332, 8.945], [6.163, 7.36, 3.93], [3.763, 6.104, 7.684], [1.215, 5.302, 4.097], [4.523, 2.914, 4.147], [6.215, 8.276, 8.296], [7.904, 8.694, 2.28], [6.415, 5.457, 0.025], [3.892, 4.672, 0.174], [1.545, 2.697, 4.991], [8.081, 4.045, 1.169], [4.818, 5.289, 2.407], [1.25, 5.58, 6.755], [2.379, 3.847, 2.617], [0.758, 8.278, 2.105], [6.396, 5.865, 6.915], [9.003, 7.359, 4.15], [4.236, 3.128, 7.804], [8.554, 4.932, 8.488], [7.443, 9.388, 4.83], [3.3, 7.608, 3.105], [6.865, 1.81, 8.087], [8.954, 6.389, 0.642], [5.917, 0.152, 0.684]], "Si": [[8.274, 1.853, 7.31], [2.918, 0.419, 9.65], [5.004, 5.692, 0.814], [9.098, 3.007, 1.848], [0.708, 0.809, 7.646], [3.667, 9.765, 6.707], [4.42, 1.342, 4.374], [7.97, 5.757, 7.057], [1.185, 3.701, 3.761], [8.299, 3.65, 4.76], [7.545, 8.143, 3.849], [1.617, 1.037, 4.931], [7.999, 5.229, 0.124], [5.041, 1.308, 1.592]]}}, "run_times": ["a learned potential's quench at 7 K/ps in LAMMPS, 4 melts to a run, 4 runs (399 to 402 atoms): 3,835 to 3,866 s each on 4 vCPUs (AMD EPYC).", "a learned potential's quench of 6 small cells in LAMMPS (81 atoms): 208 s on 4 vCPUs (Intel Xeon).", "r²SCAN relaxation, 6 runs (78 to 81 atoms): 27 to 40 s each on 16 vCPUs (AMD EPYC, Intel Xeon).", "r²SCAN single point, 6 runs (78 to 81 atoms): 5 to 10 s each on 16 vCPUs (AMD EPYC).", "HSE06 single point, 6 runs (78 to 81 atoms): 10 to 21 s each on 16 vCPUs (AMD EPYC, Intel Xeon)."]}